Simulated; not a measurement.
{"material": "P-3m1 La₂O₃(0001) on Fm-3m Mg₂Sn(110)", "family": "junctions of semiconductors and insulators", "design": {"substrate": "Mg2Sn", "film": "La2O3", "fit": 1}, "method": "One abrupt interface between two stoichiometric slabs in vacuum, at 0 K, with the film strained to the substrate. Indices are on the axes of each space group's standard setting. Each crystal was relaxed beforehand in r²SCAN+rVV10 in VASP. The learned potential PET-MAD ranked its faces and endings, and with D3 chose the arrangement, and but for magnetic metals and some other magnets set the film's thinning and inner displacements and each slab's far face, which DFT holds as they are. r²SCAN+rVV10 in our DFT code (PAW, 480 eV, dipole correction) relaxed up to 6 Å on each side of the interface, and the same atoms of each slab alone, for up to three pairs of endings. The values are those of the pair with the highest work of separation less the cost of its two cuts, which is the potential's less what the bare slabs gain in DFT. Band edges are those of the unstrained bulk crystals in HSE06, plus any spin–orbit shift from r²SCAN in VASP, lined up by the atoms' potentials in each slab's middle, and followed to the interface along any field there.", "check_against_measurements": {"summary": "The valence offsets were compared with published measurements on 103 pairs, whatever face was measured, and the conduction offsets on 40, many of them derived from measured gaps. They were 0.91 and 0.93 eV off (root mean square). Half of the valence offsets were within 0.38 eV, but 19 missed by over 1 eV, and the worst by 3.9 eV. Sorted afterwards, those with a face that is said to be made neutral by a partly filled plane, or with a warning of a field, did no better than predicting no change, and those with a gap of over 6 eV were about 1.2 eV off. The work and the dipole are unchecked. About a fifth of the library was added after this comparison: most of its magnets, ordered alloys and semimetals, every crystal of over 24 atoms, and those with Pr, Nd or a noble gas.", "properties": {"valence offset": {"bar": "missed, with a mean error in a change of 0.92 eV, against a bar of 0.35 and 1.76 for predicting no change", "least_change_taken_as_resolved": "0.95 eV"}, "conduction offset": {"bar": "missed, with a mean error in a change of 0.70 eV, against a bar of 0.35 and 1.42 for predicting no change", "least_change_taken_as_resolved": "0.95 eV"}}}, "known_limit": "Our DFT code often warns that a k-mesh, which is shifted off Γ, lacks the crystal's symmetry. For 107 bulk crystals with that warning, the HSE06 gaps were within 0.1 eV of VASP's. Its effect on the slabs is untested.", "warnings": ["Nothing tests how far the two crystals would react in time, or whether this interface could be grown. Other faces, endings or oxygen contents can give very different values."], "caution": "Some of these results are doubtful; see the notes after them.", "substrate": {"formula": "Mg2Sn", "space_group": "Fm-3m", "lattice_lengths_A": [6.737, 6.737, 6.737], "face": "(110)", "cells_in_the_ending": 1, "outer_planes_before_relaxing": "Mg₂Sn, Mg₂Sn at 2.4 Å", "on_the_relaxed_bare_face": "each element's outermost atom lies at a depth of 0.0 Å for Sn and 0.3 Å for Mg", "hse06_gap_eV": 0.04, "r2scan_rvv10_gap_without_spin_orbit_coupling_eV": 0.2, "spin_orbit_coupling_included": true, "bare_ionisation_energy_eV": 3.9, "bare_electron_affinity_eV": 3.85}, "film": {"formula": "La2O3", "space_group": "P-3m1", "lattice_lengths_A": [3.924, 3.924, 6.077], "face": "(0001)", "cells_in_the_ending": 1, "outer_planes_before_relaxing": "O, La at 0.7 Å, O at 2.1 Å", "on_the_relaxed_bare_face": "each element's outermost atom lies at a depth of 0.0 Å for O and 0.7 Å for La", "note": "The lattice lengths are the unstrained crystal's, and the bare levels the strained film's.", "hse06_gap_eV": 5.27, "r2scan_rvv10_gap_without_spin_orbit_coupling_eV": 4.18, "spin_orbit_coupling_included": true, "bare_ionisation_energy_eV": 6.58, "bare_electron_affinity_eV": 1.31}, "fit": "10 cells of La₂O₃(0001) on 4 of Mg₂Sn(110), with [1-100] along [001], in 128.4 Å² and 270 atoms; the film is strained by −0.9% and −2.9% in the plane and +2.5% along its normal", "values": {"valence_offset_eV": -3.93, "conduction_offset_eV": 1.3, "work_of_separation_J_per_m2": 0.93, "shortest_distance_across_A": 1.98, "interface_dipole_eV": -1.24, "alignment": "straddling (type I), with the lower conduction edge in Mg₂Sn and the higher valence edge in Mg₂Sn"}, "standard_errors": {}, "definitions": {"valence_offset_eV": "The film's valence edge less the substrate's.", "conduction_offset_eV": "The film's conduction edge less the substrate's.", "work_of_separation_J_per_m2": "The energy to part the interface into two relaxed slabs, with the film still strained.", "shortest_distance_across_A": "The shortest distance between an atom of the substrate and one of the film.", "interface_dipole_eV": "How far joining raises the film's levels against the substrate's, from where a common vacuum level puts them."}, "search": ["the learned potential PET-MAD, with D3's dispersion, relaxed 32 placings, and has a work of separation of 1.06 J/m² for this one", "Mg₂Sn ends, before relaxing and in one cell of its face, in Mg₂Sn, Mg₂Sn at 2.4 Å", "La₂O₃ ends, before relaxing and in one cell of its face, in O, La at 0.7 Å, O at 2.1 Å"], "other_endings": [], "bonding": "shortest distance across 1.98 Å (O–Mg, the film's atom first); contacts within 1.17 times their covalent radii and 0.7 Å of both atoms' shortest: O–Mg 5.5 per nm² at 1.98–2.07 Å, La–Sn 4.7 per nm² at 3.21–3.90 Å, La–Mg 0.8 per nm² at 3.76 Å", "structure": {"cell_A": [[0.0, 6.737, 0.0], [-19.056, 0.0, 0.0], [0.0, 0.0, 56.0]], "symbols": "Mg Mg Sn Mg Mg Sn Mg Mg Sn Mg Mg Sn Mg Mg Sn Mg Mg Sn Mg Mg Sn Mg Mg Sn Mg Mg Sn Mg Mg Sn Mg Mg Sn Mg Mg Sn Mg Mg Sn Mg Mg Sn Mg Mg Sn Mg Mg Sn Mg Mg Sn Mg Mg Sn Mg Mg Sn Mg Mg Sn Mg Mg Sn Mg Mg Sn Mg Mg Sn Mg Mg Sn Mg Mg Sn Mg Mg Sn Mg Mg Sn Mg Mg Sn Mg Mg Sn Mg Mg Sn Mg Mg Sn Mg Mg Sn Mg Mg Sn Mg Mg Sn Mg Mg Sn Mg Mg Sn Mg Mg Sn Mg Mg Sn Mg Mg Sn Mg Mg Sn O La O La O O La O La O O La O La O O La O La O O La O La O O La O La O O La O La O O La O La O O La O La O O La O La O O La O La O O La O La O O La O La O O La O La O O La O La O O La O La O O La O La O O La O La O O La O La O O La O La O O La O La O O La O La O O La O La O O La O La O O La O La O O La O La O O La O La O O La O La O O La O La O O La O La O", "substrate_atoms": 120, "positions_from_the_learned_potential_A": [[-14.29, 4.91, 7.88], [-14.29, 1.83, 7.88], [-11.91, 3.37, 7.6], [-11.91, 1.73, 10.07], [-11.91, 5.0, 10.06], [-14.29, 0.0, 10.09], [-14.29, 5.05, 12.49], [-14.29, 1.68, 12.49], [-11.91, 3.37, 12.49], [-11.91, 1.68, 14.87], [-11.91, 5.05, 14.87], [-14.29, 0.0, 14.87], [-14.29, 5.05, 17.25], [-14.29, 1.68, 17.25], [-11.91, 3.37, 17.25], [-11.91, 1.68, 19.63], [-11.91, 5.05, 19.63], [-14.29, 0.0, 19.63], [-14.29, 5.05, 22.02], [-14.29, 1.68, 22.02], [-11.91, 3.37, 22.02], [-11.91, 1.68, 24.4], [-11.91, 5.05, 24.4], [-14.29, 0.0, 24.4], [-14.37, 4.96, 26.75], [-14.31, 1.52, 26.86], [-11.94, 3.23, 26.72], [-11.98, 1.63, 29.17], [-11.94, 5.18, 28.65], [-14.29, 6.45, 29.2], [-9.53, 4.91, 7.88], [-9.53, 1.83, 7.88], [-7.14, 3.37, 7.6], [-7.15, 1.73, 10.07], [-7.14, 5.0, 10.06], [-9.53, 0.0, 10.09], [-9.53, 5.05, 12.49], [-9.53, 1.68, 12.49], [-7.15, 3.37, 12.49], [-7.15, 1.68, 14.87], [-7.15, 5.05, 14.87], [-9.53, 0.0, 14.87], [-9.53, 5.05, 17.25], [-9.53, 1.68, 17.25], [-7.15, 3.37, 17.25], [-7.15, 1.68, 19.63], [-7.15, 5.05, 19.63], [-9.53, 0.0, 19.63], [-9.53, 5.05, 22.02], [-9.53, 1.68, 22.02], [-7.15, 3.37, 22.02], [-7.15, 1.68, 24.4], [-7.15, 5.05, 24.4], [-9.53, 0.0, 24.4], [-9.49, 4.99, 26.75], [-9.54, 1.58, 26.84], [-7.14, 3.45, 26.91], [-7.54, 1.77, 29.3], [-6.82, 5.38, 29.31], [-9.62, 6.52, 29.13], [-4.76, 4.91, 7.88], [-4.76, 1.83, 7.88], [-2.38, 3.37, 7.6], [-2.38, 1.73, 10.07], [-2.38, 5.0, 10.06], [-4.77, 0.0, 10.09], [-4.76, 5.05, 12.49], [-4.76, 1.68, 12.49], [-2.38, 3.37, 12.49], [-2.38, 1.68, 14.87], [-2.38, 5.05, 14.87], [-4.76, 0.0, 14.87], [-4.76, 5.05, 17.25], [-4.76, 1.68, 17.25], [-2.38, 3.37, 17.25], [-2.38, 1.68, 19.63], [-2.38, 5.05, 19.63], [-4.76, 0.0, 19.63], [-4.76, 5.05, 22.02], [-4.76, 1.68, 22.02], [-2.38, 3.37, 22.02], [-2.38, 1.68, 24.4], [-2.38, 5.05, 24.4], [-4.76, 0.0, 24.4], [-4.74, 5.31, 26.92], [-4.75, 1.92, 26.62], [-2.4, 3.52, 26.89], [-1.87, 1.89, 29.34], [-2.52, 5.44, 29.26], [-4.71, 0.67, 29.05], [-19.05, 4.91, 7.88], [-19.05, 1.83, 7.88], [-16.67, 3.37, 7.6], [-16.67, 1.73, 10.07], [-16.67, 5.0, 10.06], [-0.0, 0.0, 10.09], [0.0, 5.05, 12.49], [0.0, 1.68, 12.49], [-16.67, 3.37, 12.49], [-16.67, 1.68, 14.87], [-16.67, 5.05, 14.87], [0.0, 0.0, 14.87], [0.0, 5.05, 17.25], [0.0, 1.68, 17.25], [-16.67, 3.37, 17.25], [-16.67, 1.68, 19.63], [-16.67, 5.05, 19.63], [0.0, 0.0, 19.63], [0.0, 5.05, 22.02], [0.0, 1.68, 22.02], [-16.67, 3.37, 22.02], [-16.67, 1.68, 24.4], [-16.67, 5.05, 24.4], [0.0, 0.0, 24.4], [-19.03, 5.03, 26.72], [-0.04, 1.77, 26.68], [-16.66, 3.31, 26.84], [-16.52, 1.57, 29.2], [-16.91, 5.06, 29.25], [-18.99, 0.06, 28.82], [-12.17, 6.27, 48.4], [-14.08, 5.12, 47.73], [-12.17, 4.05, 46.16], [-12.17, 6.32, 44.63], [-14.07, 5.17, 43.93], [-12.17, 6.32, 42.16], [-14.07, 5.18, 41.48], [-12.17, 4.07, 39.94], [-12.17, 6.33, 38.4], [-14.07, 5.18, 37.71], [-12.18, 6.3, 35.71], [-14.05, 5.1, 35.14], [-12.17, 3.68, 33.72], [-12.18, 6.7, 32.12], [-14.03, 5.39, 32.61], [-15.98, 6.27, 48.4], [-17.89, 5.12, 47.73], [-15.98, 4.05, 46.16], [-15.98, 6.32, 44.63], [-17.88, 5.17, 43.93], [-15.98, 6.32, 42.16], [-17.89, 5.18, 41.48], [-15.98, 4.07, 39.94], [-15.98, 6.33, 38.4], [-17.89, 5.18, 37.71], [-15.95, 6.32, 35.76], [-17.86, 5.13, 35.25], [-16.23, 3.85, 33.71], [-15.94, 6.57, 32.17], [-17.45, 5.06, 31.17], [-14.08, 2.9, 48.4], [-15.98, 1.76, 47.73], [-14.07, 0.68, 46.16], [-14.08, 2.95, 44.63], [-15.98, 1.81, 43.93], [-14.07, 2.96, 42.16], [-15.98, 1.81, 41.48], [-14.07, 0.7, 39.94], [-14.07, 2.96, 38.4], [-15.98, 1.82, 37.71], [-14.1, 2.98, 35.97], [-15.96, 1.87, 35.24], [-14.1, 1.25, 33.41], [-14.08, 3.14, 32.05], [-16.13, 2.02, 31.09], [-0.74, 6.27, 48.4], [-2.64, 5.12, 47.73], [-0.73, 4.05, 46.16], [-0.74, 6.32, 44.63], [-2.64, 5.17, 43.93], [-0.74, 6.32, 42.16], [-2.64, 5.18, 41.48], [-0.73, 4.07, 39.94], [-0.74, 6.33, 38.4], [-2.64, 5.18, 37.71], [-0.68, 6.32, 35.98], [-2.63, 5.28, 35.26], [-0.65, 4.25, 33.53], [-0.69, 6.44, 32.05], [-2.6, 5.16, 31.22], [-17.89, 2.9, 48.4], [-0.74, 1.76, 47.73], [-17.88, 0.68, 46.16], [-17.89, 2.95, 44.63], [-0.73, 1.81, 43.93], [-17.89, 2.96, 42.16], [-0.73, 1.81, 41.48], [-17.89, 0.7, 39.94], [-17.89, 2.96, 38.4], [-0.74, 1.82, 37.71], [-17.92, 2.94, 35.95], [-0.71, 1.74, 35.27], [-17.94, 0.75, 33.43], [-17.94, 3.05, 32.14], [-1.1, 2.08, 31.2], [-4.55, 6.27, 48.4], [-6.45, 5.12, 47.73], [-4.54, 4.05, 46.16], [-4.55, 6.32, 44.63], [-6.45, 5.17, 43.93], [-4.55, 6.32, 42.16], [-6.45, 5.18, 41.48], [-4.55, 4.07, 39.94], [-4.55, 6.33, 38.4], [-6.45, 5.18, 37.71], [-4.54, 6.38, 35.95], [-6.48, 5.24, 35.27], [-4.56, 4.57, 33.6], [-4.56, 6.42, 32.13], [-6.58, 5.22, 31.27], [-2.64, 2.9, 48.4], [-4.55, 1.76, 47.73], [-2.64, 0.68, 46.16], [-2.64, 2.95, 44.63], [-4.54, 1.81, 43.93], [-2.64, 2.96, 42.16], [-4.55, 1.81, 41.48], [-2.64, 0.7, 39.94], [-2.64, 2.96, 38.4], [-4.55, 1.82, 37.71], [-2.64, 2.97, 35.69], [-4.59, 1.8, 35.22], [-2.27, 0.49, 33.64], [-2.63, 3.17, 32.47], [-4.5, 1.9, 32.68], [-8.36, 6.27, 48.4], [-10.27, 5.12, 47.73], [-8.36, 4.05, 46.16], [-8.36, 6.32, 44.63], [-10.26, 5.17, 43.93], [-8.36, 6.32, 42.16], [-10.26, 5.18, 41.48], [-8.36, 4.07, 39.94], [-8.36, 6.33, 38.4], [-10.26, 5.18, 37.71], [-8.44, 6.33, 35.9], [-10.28, 5.11, 35.16], [-8.17, 3.96, 33.72], [-8.38, 6.58, 32.21], [-10.34, 5.42, 32.57], [-6.45, 2.9, 48.4], [-8.36, 1.76, 47.73], [-6.45, 0.68, 46.16], [-6.45, 2.95, 44.63], [-8.36, 1.81, 43.93], [-6.45, 2.96, 42.16], [-8.36, 1.81, 41.48], [-6.45, 0.7, 39.94], [-6.45, 2.96, 38.4], [-8.36, 1.82, 37.71], [-6.41, 2.97, 35.9], [-8.38, 1.84, 35.27], [-6.7, 0.6, 33.7], [-6.44, 3.14, 32.33], [-8.12, 2.09, 31.17], [-10.26, 2.9, 48.4], [-12.17, 1.76, 47.73], [-10.26, 0.68, 46.16], [-10.27, 2.95, 44.63], [-12.17, 1.81, 43.93], [-10.26, 2.96, 42.16], [-12.17, 1.81, 41.48], [-10.26, 0.7, 39.94], [-10.26, 2.96, 38.4], [-12.17, 1.82, 37.71], [-10.25, 2.99, 35.98], [-12.16, 1.88, 35.22], [-10.21, 1.25, 33.46], [-10.23, 3.16, 32.11], [-12.12, 2.19, 31.04]], "relaxed_positions_A": [[-14.29, 4.91, 7.88], [-14.29, 1.83, 7.88], [-11.91, 3.37, 7.6], [-11.91, 1.73, 10.07], [-11.91, 5.0, 10.06], [-14.29, 0.0, 10.09], [-14.29, 5.05, 12.49], [-14.29, 1.68, 12.49], [-11.91, 3.37, 12.49], [-11.91, 1.68, 14.87], [-11.91, 5.05, 14.87], [-14.29, 0.0, 14.87], [-14.29, 5.05, 17.25], [-14.29, 1.68, 17.25], [-11.91, 3.37, 17.25], [-11.91, 1.68, 19.63], [-11.91, 5.05, 19.63], [-14.29, 0.0, 19.63], [-14.29, 5.05, 22.02], [-14.29, 1.68, 22.02], [-11.91, 3.37, 22.02], [-11.91, 1.68, 24.4], [-11.91, 5.05, 24.4], [-14.29, 0.0, 24.4], [-14.36, 4.95, 26.73], [-14.32, 1.53, 26.83], [-11.94, 3.21, 26.75], [-11.99, 1.62, 29.19], [-11.93, 5.13, 28.69], [-14.27, 6.43, 29.24], [-9.53, 4.91, 7.88], [-9.53, 1.83, 7.88], [-7.14, 3.37, 7.6], [-7.15, 1.73, 10.07], [-7.14, 5.0, 10.06], [-9.53, 0.0, 10.09], [-9.53, 5.05, 12.49], [-9.53, 1.68, 12.49], [-7.15, 3.37, 12.49], [-7.15, 1.68, 14.87], [-7.15, 5.05, 14.87], [-9.53, 0.0, 14.87], [-9.53, 5.05, 17.25], [-9.53, 1.68, 17.25], [-7.15, 3.37, 17.25], [-7.15, 1.68, 19.63], [-7.15, 5.05, 19.63], [-9.53, 0.0, 19.63], [-9.53, 5.05, 22.02], [-9.53, 1.68, 22.02], [-7.15, 3.37, 22.02], [-7.15, 1.68, 24.4], [-7.15, 5.05, 24.4], [-9.53, 0.0, 24.4], [-9.51, 4.99, 26.73], [-9.51, 1.61, 26.82], [-7.14, 3.47, 26.95], [-7.51, 1.75, 29.32], [-6.82, 5.36, 29.33], [-9.64, 6.54, 29.15], [-4.76, 4.91, 7.88], [-4.76, 1.83, 7.88], [-2.38, 3.37, 7.6], [-2.38, 1.73, 10.07], [-2.38, 5.0, 10.06], [-4.77, 0.0, 10.09], [-4.76, 5.05, 12.49], [-4.76, 1.68, 12.49], [-2.38, 3.37, 12.49], [-2.38, 1.68, 14.87], [-2.38, 5.05, 14.87], [-4.76, 0.0, 14.87], [-4.76, 5.05, 17.25], [-4.76, 1.68, 17.25], [-2.38, 3.37, 17.25], [-2.38, 1.68, 19.63], [-2.38, 5.05, 19.63], [-4.76, 0.0, 19.63], [-4.76, 5.05, 22.02], [-4.76, 1.68, 22.02], [-2.38, 3.37, 22.02], [-2.38, 1.68, 24.4], [-2.38, 5.05, 24.4], [-4.76, 0.0, 24.4], [-4.74, 5.31, 26.9], [-4.74, 1.92, 26.63], [-2.39, 3.54, 26.92], [-1.91, 1.88, 29.35], [-2.51, 5.42, 29.28], [-4.72, 0.64, 29.07], [-19.05, 4.91, 7.88], [-19.05, 1.83, 7.88], [-16.67, 3.37, 7.6], [-16.67, 1.73, 10.07], [-16.67, 5.0, 10.06], [-0.0, 0.0, 10.09], [0.0, 5.05, 12.49], [0.0, 1.68, 12.49], [-16.67, 3.37, 12.49], [-16.67, 1.68, 14.87], [-16.67, 5.05, 14.87], [0.0, 0.0, 14.87], [0.0, 5.05, 17.25], [0.0, 1.68, 17.25], [-16.67, 3.37, 17.25], [-16.67, 1.68, 19.63], [-16.67, 5.05, 19.63], [0.0, 0.0, 19.63], [0.0, 5.05, 22.02], [0.0, 1.68, 22.02], [-16.67, 3.37, 22.02], [-16.67, 1.68, 24.4], [-16.67, 5.05, 24.4], [0.0, 0.0, 24.4], [-19.03, 5.05, 26.71], [-0.04, 1.77, 26.68], [-16.66, 3.3, 26.89], [-16.52, 1.55, 29.23], [-16.93, 5.05, 29.27], [-18.99, 0.06, 28.85], [-12.17, 6.25, 48.43], [-14.07, 5.11, 47.76], [-12.16, 4.04, 46.19], [-12.17, 6.3, 44.66], [-14.07, 5.16, 43.96], [-12.17, 6.31, 42.19], [-14.07, 5.16, 41.51], [-12.16, 4.06, 39.97], [-12.17, 6.32, 38.43], [-14.07, 5.17, 37.74], [-12.17, 6.29, 35.74], [-14.04, 5.09, 35.14], [-12.16, 3.72, 33.81], [-12.17, 6.66, 32.11], [-14.03, 5.37, 32.61], [-15.98, 6.25, 48.43], [-17.88, 5.11, 47.76], [-15.97, 4.04, 46.19], [-15.98, 6.3, 44.66], [-17.88, 5.16, 43.96], [-15.98, 6.31, 42.19], [-17.88, 5.16, 41.51], [-15.98, 4.06, 39.97], [-15.98, 6.32, 38.43], [-17.88, 5.17, 37.74], [-15.95, 6.31, 35.79], [-17.86, 5.11, 35.25], [-16.23, 3.84, 33.76], [-15.94, 6.54, 32.18], [-17.46, 5.03, 31.22], [-14.07, 2.88, 48.43], [-15.98, 1.74, 47.76], [-14.07, 0.67, 46.19], [-14.07, 2.93, 44.66], [-15.98, 1.79, 43.96], [-14.07, 2.94, 42.19], [-15.98, 1.8, 41.51], [-14.07, 0.69, 39.97], [-14.07, 2.95, 38.43], [-15.98, 1.8, 37.74], [-14.1, 2.97, 36.01], [-15.96, 1.86, 35.25], [-14.1, 1.25, 33.46], [-14.1, 3.12, 32.05], [-16.12, 2.02, 31.14], [-0.73, 6.25, 48.43], [-2.64, 5.11, 47.76], [-0.73, 4.04, 46.19], [-0.73, 6.3, 44.66], [-2.64, 5.16, 43.96], [-0.73, 6.31, 42.19], [-2.64, 5.16, 41.51], [-0.73, 4.06, 39.97], [-0.73, 6.32, 38.43], [-2.64, 5.17, 37.74], [-0.68, 6.3, 36.01], [-2.62, 5.26, 35.27], [-0.65, 4.18, 33.59], [-0.68, 6.43, 32.03], [-2.59, 5.16, 31.27], [-17.88, 2.88, 48.43], [-0.73, 1.74, 47.76], [-17.88, 0.67, 46.19], [-17.88, 2.93, 44.66], [-0.73, 1.79, 43.96], [-17.88, 2.94, 42.19], [-0.73, 1.8, 41.51], [-17.88, 0.69, 39.97], [-17.88, 2.95, 38.43], [-0.73, 1.8, 37.74], [-17.91, 2.92, 35.99], [-0.71, 1.73, 35.27], [-17.94, 0.75, 33.48], [-17.96, 3.01, 32.13], [-1.11, 2.04, 31.25], [-4.54, 6.25, 48.43], [-6.45, 5.11, 47.76], [-4.54, 4.04, 46.19], [-4.55, 6.3, 44.66], [-6.45, 5.16, 43.96], [-4.54, 6.31, 42.19], [-6.45, 5.16, 41.51], [-4.54, 4.06, 39.97], [-4.54, 6.32, 38.43], [-6.45, 5.17, 37.74], [-4.53, 6.37, 35.98], [-6.48, 5.23, 35.28], [-4.56, 4.53, 33.65], [-4.55, 6.39, 32.13], [-6.59, 5.18, 31.3], [-2.64, 2.88, 48.43], [-4.55, 1.74, 47.76], [-2.63, 0.67, 46.19], [-2.64, 2.93, 44.66], [-4.54, 1.79, 43.96], [-2.64, 2.94, 42.19], [-4.54, 1.8, 41.51], [-2.64, 0.69, 39.97], [-2.64, 2.95, 38.43], [-4.54, 1.8, 37.74], [-2.63, 2.95, 35.75], [-4.58, 1.78, 35.23], [-2.26, 0.47, 33.69], [-2.63, 3.14, 32.48], [-4.5, 1.87, 32.71], [-8.36, 6.25, 48.43], [-10.26, 5.11, 47.76], [-8.35, 4.04, 46.19], [-8.36, 6.3, 44.66], [-10.26, 5.16, 43.96], [-8.35, 6.31, 42.19], [-10.26, 5.16, 41.51], [-8.35, 4.06, 39.97], [-8.35, 6.32, 38.43], [-10.26, 5.17, 37.74], [-8.43, 6.31, 35.93], [-10.28, 5.1, 35.15], [-8.17, 3.95, 33.77], [-8.37, 6.55, 32.2], [-10.33, 5.38, 32.57], [-6.45, 2.88, 48.43], [-8.36, 1.74, 47.76], [-6.45, 0.67, 46.19], [-6.45, 2.93, 44.66], [-8.35, 1.79, 43.96], [-6.45, 2.94, 42.19], [-8.35, 1.8, 41.51], [-6.45, 0.69, 39.97], [-6.45, 2.95, 38.43], [-8.35, 1.8, 37.74], [-6.4, 2.95, 35.93], [-8.38, 1.83, 35.28], [-6.71, 0.59, 33.74], [-6.43, 3.11, 32.35], [-8.12, 2.08, 31.2], [-10.26, 2.88, 48.43], [-12.17, 1.74, 47.76], [-10.26, 0.67, 46.19], [-10.26, 2.93, 44.66], [-12.16, 1.79, 43.96], [-10.26, 2.94, 42.19], [-12.17, 1.8, 41.51], [-10.26, 0.69, 39.97], [-10.26, 2.95, 38.43], [-12.17, 1.8, 37.74], [-10.25, 2.98, 36.01], [-12.16, 1.88, 35.23], [-10.21, 1.24, 33.5], [-10.2, 3.12, 32.1], [-12.12, 2.2, 31.08]], "largest_force_eV_per_A": 0.045}, "notes_on_the_results": {"warnings": ["r²SCAN all but closes Mg₂Sn's gap, so its edges are less sure.", "The joined cell has rearranged, moving an atom of O in La₂O₃ by 1.2 Å, and another search could end elsewhere."]}, "run_times": ["structure search with the learned potential PET-MAD and D3 (270 atoms): 363 s on 16 vCPUs (Intel Xeon).", "r²SCAN+rVV10 potentials and edges of a bulk crystal in our DFT code, 2 runs (3 to 5 atoms): 4 to 6 s each on 16 vCPUs (AMD EPYC).", "HSE06 band edges of a bulk crystal in our DFT code, 2 runs (3 to 5 atoms): 6 to 7 s each on 16 vCPUs (AMD EPYC).", "r²SCAN+rVV10 relaxation of a slab in our DFT code (270 atoms): 1,891 s on 60 vCPUs (Intel Xeon).", "r²SCAN+rVV10 single point of a slab in our DFT code (270 atoms): 548 s on 60 vCPUs (Intel Xeon).", "r²SCAN+rVV10 relaxation of a slab in our DFT code, 2 runs (120 to 150 atoms): 261 to 475 s each on 16 vCPUs (Intel Xeon).", "r²SCAN+rVV10 single point of a slab in our DFT code, 2 runs (120 to 150 atoms): 138 to 313 s each on 16 vCPUs (AMD EPYC, Intel Xeon)."]}